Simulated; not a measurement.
{"material": "C2/m MgMoO₄(110) on P4₂/mnm MgH₂(101)", "family": "junctions of semiconductors and insulators", "design": {"substrate": "MgH2", "film": "MgMoO4", "fit": 1}, "method": "One abrupt interface between two stoichiometric slabs in vacuum, at 0 K, with the film strained to the substrate. Indices are on the axes of each space group's standard setting. Each crystal was relaxed beforehand in r²SCAN+rVV10 in VASP. The learned potential PET-MAD ranked its faces and endings, and with D3 chose the arrangement, and but for magnetic metals and some other magnets set the film's thinning and inner displacements and each slab's far face, which DFT holds as they are. r²SCAN+rVV10 in our DFT code (PAW, 480 eV, dipole correction) relaxed up to 6 Å on each side of the interface, and the same atoms of each slab alone, for up to three pairs of endings. The values are those of the pair with the highest work of separation less the cost of its two cuts, which is the potential's less what the bare slabs gain in DFT. Band edges are those of the unstrained bulk crystals in HSE06, plus any spin–orbit shift from r²SCAN in VASP, lined up by the atoms' potentials in each slab's middle, and followed to the interface along any field there.", "check_against_measurements": {"summary": "The valence offsets were compared with published measurements on 103 pairs, whatever face was measured, and the conduction offsets on 40, many of them derived from measured gaps. They were 0.91 and 0.93 eV off (root mean square). Half of the valence offsets were within 0.38 eV, but 19 missed by over 1 eV, and the worst by 3.9 eV. Sorted afterwards, those with a face that is said to be made neutral by a partly filled plane, or with a warning of a field, did no better than predicting no change, and those with a gap of over 6 eV were about 1.2 eV off. The work and the dipole are unchecked. About a fifth of the library was added after this comparison: most of its magnets, ordered alloys and semimetals, every crystal of over 24 atoms, and those with Pr, Nd or a noble gas.", "properties": {"valence offset": {"bar": "missed, with a mean error in a change of 0.92 eV, against a bar of 0.35 and 1.76 for predicting no change", "least_change_taken_as_resolved": "0.95 eV"}, "conduction offset": {"bar": "missed, with a mean error in a change of 0.70 eV, against a bar of 0.35 and 1.42 for predicting no change", "least_change_taken_as_resolved": "0.95 eV"}}}, "warnings": ["Nothing tests how far the two crystals would react in time, or whether this interface could be grown. Other faces, endings or oxygen contents can give very different values."], "substrate": {"formula": "MgH2", "space_group": "P4_2/mnm", "lattice_lengths_A": [4.468, 4.468, 2.988], "face": "(101)", "cells_in_the_ending": 1, "outer_planes_before_relaxing": "H₂, Mg₂ at 0.8 Å, H₂ at 1.5 Å, H₂ at 2.5 Å", "on_the_relaxed_bare_face": "each element's outermost atom lies at a depth of 0.0 Å for H and 0.8 Å for Mg", "hse06_gap_eV": 4.88, "r2scan_rvv10_gap_without_spin_orbit_coupling_eV": 4.37, "spin_orbit_coupling_included": false, "bare_ionisation_energy_eV": 6.84, "bare_electron_affinity_eV": 1.96}, "film": {"formula": "MgMoO4", "space_group": "C2/m", "lattice_lengths_A": [10.24, 9.211, 7.018], "face": "(110)", "cells_in_the_ending": 1, "outer_planes_before_relaxing": "O₂, Mg₂O₄ at 0.6 Å, Mo₂ at 1.0 Å, O₃ at 2.6 Å", "on_the_relaxed_bare_face": "each element's outermost atom lies at a depth of 0.0 Å for O, 0.4 Å for Mg and 0.8 Å for Mo", "note": "The lattice lengths are the unstrained crystal's, and the bare levels the strained film's.", "hse06_gap_eV": 5.12, "r2scan_rvv10_gap_without_spin_orbit_coupling_eV": 4.03, "spin_orbit_coupling_included": true, "bare_ionisation_energy_eV": 7.95, "bare_electron_affinity_eV": 2.84}, "fit": "1 cell of MgMoO₄(110) on 2 of MgH₂(101), with [1-10] along [1-1-1], in 48.0 Å² and 168 atoms; the film is strained by +3.3% and −1.3% in the plane and −0.2% along its normal", "values": {"valence_offset_eV": -1.66, "conduction_offset_eV": -1.42, "work_of_separation_J_per_m2": 0.76, "shortest_distance_across_A": 1.91, "interface_dipole_eV": -0.54, "alignment": "staggered (type II), with the lower conduction edge in MgMoO₄ and the higher valence edge in MgH₂"}, "standard_errors": {}, "definitions": {"valence_offset_eV": "The film's valence edge less the substrate's.", "conduction_offset_eV": "The film's conduction edge less the substrate's.", "work_of_separation_J_per_m2": "The energy to part the interface into two relaxed slabs, with the film still strained.", "shortest_distance_across_A": "The shortest distance between an atom of the substrate and one of the film.", "interface_dipole_eV": "How far joining raises the film's levels against the substrate's, from where a common vacuum level puts them."}, "search": ["the learned potential PET-MAD, with D3's dispersion, relaxed 32 placings, and has a work of separation of 0.80 J/m² for this one", "MgH₂ ends, before relaxing and in one cell of its face, in H₂, Mg₂ at 0.8 Å, H₂ at 1.5 Å, H₂ at 2.5 Å", "MgMoO₄ ends, before relaxing and in one cell of its face, in O₂, Mg₂O₄ at 0.6 Å, Mo₂ at 1.0 Å, O₃ at 2.6 Å"], "other_endings": [], "bonding": "shortest distance across 1.91 Å (Mg–H, the film's atom first); contacts within 1.17 times their covalent radii and 0.7 Å of both atoms' shortest: Mg–H 2.1 per nm² at 1.91 Å, O–Mg 6.2 per nm² at 2.07–2.23 Å", "structure": {"cell_A": [[4.468, 5.374, 0.0], [-4.468, 5.374, 0.0], [0.0, 0.0, 51.84]], "symbols": "H H Mg Mg H H H H Mg Mg H H H H Mg Mg H H H H Mg Mg H H H H Mg Mg H H H H Mg Mg H H H H Mg Mg H H H H Mg Mg H H H H Mg Mg H H H H Mg Mg H H H H Mg Mg H H H H Mg Mg H H H H Mg Mg H H H H Mg Mg H H H H Mg Mg H H H H Mg Mg H H O O Mg O O Mg O O Mo Mo O O O O Mo Mo O O Mg O O Mg O O O O Mg O O Mg O O Mo Mo O O O O Mo Mo O O Mg O O Mg O O O O Mg O O Mg O O Mo Mo O O O O Mo Mo O O Mg O O Mg O O", "substrate_atoms": 96, "positions_from_the_learned_potential_A": [[1.39, 5.19, 6.65], [0.84, 2.51, 6.65], [0.18, 0.99, 7.47], [2.06, 3.68, 7.47], [-1.39, 7.4, 8.12], [3.62, 4.71, 8.12], [1.37, 3.5, 9.23], [-3.6, 6.19, 9.23], [-0.03, 4.61, 9.91], [-2.2, 7.3, 9.91], [-1.38, 5.72, 10.67], [-0.86, 8.41, 10.67], [1.39, 1.83, 11.65], [0.85, 4.51, 11.65], [-0.0, 2.93, 12.39], [-2.23, 5.62, 12.39], [3.11, 4.06, 13.15], [-0.87, 6.75, 13.15], [-3.11, 5.51, 14.12], [0.87, 2.82, 14.12], [-0.0, 1.27, 14.88], [2.23, 3.96, 14.88], [-1.36, 7.78, 15.63], [3.6, 5.09, 15.63], [1.36, 3.85, 16.6], [0.87, 1.16, 16.6], [-0.0, 4.98, 17.36], [-2.23, 7.67, 17.36], [-1.36, 6.11, 18.12], [-0.87, 8.8, 18.12], [1.36, 2.19, 19.09], [0.87, 4.88, 19.09], [-0.0, 3.32, 19.84], [-2.23, 6.01, 19.84], [3.09, 4.43, 20.59], [-0.85, 7.11, 20.57], [-3.08, 5.91, 21.58], [0.85, 3.23, 21.59], [0.01, 1.61, 22.32], [2.25, 4.34, 22.34], [-1.43, 8.1, 23.03], [-0.8, 5.37, 22.98], [1.44, 4.27, 24.1], [0.8, 1.58, 24.1], [-4.37, 5.34, 24.9], [-2.18, 8.05, 24.8], [-1.46, 6.35, 25.29], [-0.79, 9.2, 25.49], [-3.08, 5.19, 6.65], [0.84, 7.88, 6.65], [0.18, 6.37, 7.47], [-2.41, 3.68, 7.47], [-1.39, 2.02, 8.12], [-0.84, 4.71, 8.12], [1.37, 8.88, 9.23], [0.87, 6.19, 9.23], [-0.03, 9.99, 9.91], [2.27, 7.3, 9.91], [3.09, 5.72, 10.67], [-0.86, 3.04, 10.67], [1.39, 7.2, 11.65], [-3.62, 4.51, 11.65], [0.0, 8.3, 12.39], [2.23, 5.62, 12.39], [-1.36, 4.06, 13.15], [-0.87, 1.37, 13.15], [1.36, 5.51, 14.12], [0.87, 8.2, 14.12], [-0.0, 6.64, 14.88], [-2.23, 3.96, 14.88], [-1.36, 2.4, 15.63], [-0.87, 5.09, 15.63], [-3.11, 3.85, 16.6], [0.87, 6.54, 16.6], [0.0, 10.36, 17.36], [2.23, 7.67, 17.36], [3.11, 6.11, 18.12], [-0.87, 3.43, 18.12], [1.36, 7.56, 19.09], [-3.6, 4.88, 19.09], [0.0, 8.7, 19.84], [2.23, 6.01, 19.84], [-1.4, 4.42, 20.54], [-0.82, 1.72, 20.55], [1.4, 5.92, 21.58], [0.82, 8.6, 21.57], [-0.02, 7.0, 22.33], [-2.24, 4.32, 22.29], [-1.45, 2.67, 22.88], [3.64, 5.43, 23.12], [-3.05, 4.21, 24.03], [0.77, 6.93, 24.07], [-0.07, 5.22, 24.77], [2.32, 7.95, 24.62], [2.72, 6.44, 25.65], [-0.75, 3.57, 25.26], [4.2, 5.16, 45.19], [1.28, 5.23, 44.97], [2.87, 6.64, 44.74], [1.2, 7.88, 44.96], [-1.68, 7.99, 44.84], [-0.38, 6.45, 44.61], [-0.08, 2.67, 44.73], [-1.93, 5.08, 44.77], [-3.44, 4.25, 44.43], [1.39, 3.54, 44.29], [3.06, 6.64, 42.78], [0.68, 9.57, 42.71], [-0.49, 6.07, 42.66], [1.55, 3.73, 42.57], [-1.21, 1.51, 41.07], [-0.92, 6.14, 40.97], [-2.45, 5.39, 40.68], [0.23, 2.39, 40.68], [0.53, 9.31, 40.69], [1.87, 7.81, 40.53], [-1.06, 7.9, 40.63], [1.73, 3.75, 40.54], [3.35, 5.23, 40.27], [0.35, 5.2, 40.1], [0.45, 9.12, 38.6], [1.91, 3.72, 38.43], [3.54, 5.2, 38.15], [1.87, 6.41, 38.03], [-1.06, 6.51, 38.05], [0.27, 5.0, 38.02], [0.59, 1.22, 37.93], [-1.25, 3.56, 37.97], [1.68, 8.17, 37.68], [-2.44, 7.48, 37.54], [3.74, 5.09, 36.17], [1.24, 8.26, 36.0], [0.21, 4.65, 36.01], [-2.29, 7.82, 35.84], [3.89, 5.42, 34.47], [-0.24, 4.73, 34.33], [-1.77, 3.97, 34.03], [-3.6, 6.3, 34.07], [1.18, 7.91, 33.99], [2.52, 6.4, 33.96], [-0.42, 6.49, 33.98], [-2.09, 7.7, 33.85], [-0.46, 9.19, 33.58], [1.0, 3.78, 33.41], [1.1, 7.7, 31.91], [-1.9, 7.67, 31.74], [-0.28, 9.14, 31.47], [2.54, 4.98, 31.37], [-0.41, 5.14, 31.35], [0.91, 3.61, 31.35], [-3.23, 5.14, 31.48], [-0.57, 2.17, 31.18], [2.34, 6.74, 31.03], [-1.86, 6.02, 30.92], [0.17, 9.31, 29.43], [1.76, 6.77, 29.41], [0.86, 3.5, 29.28], [-1.89, 6.17, 29.16], [-0.13, 9.38, 27.71], [0.33, 3.43, 27.63], [-1.22, 2.66, 27.66], [-3.4, 5.06, 26.85], [1.79, 6.5, 27.46], [2.74, 4.74, 27.65], [0.15, 5.15, 26.97], [-1.65, 6.26, 27.19], [0.03, 7.64, 27.26], [1.5, 2.42, 26.7]], "relaxed_positions_A": [[1.39, 5.19, 6.65], [0.84, 2.51, 6.65], [0.18, 0.99, 7.47], [2.06, 3.68, 7.47], [-1.39, 7.4, 8.12], [3.62, 4.71, 8.12], [1.37, 3.5, 9.23], [-3.6, 6.19, 9.23], [-0.03, 4.61, 9.91], [-2.2, 7.3, 9.91], [-1.38, 5.72, 10.67], [-0.86, 8.41, 10.67], [1.39, 1.83, 11.65], [0.85, 4.51, 11.65], [0.0, 2.93, 12.39], [-2.23, 5.62, 12.39], [3.11, 4.06, 13.15], [-0.87, 6.75, 13.15], [-3.11, 5.51, 14.12], [0.87, 2.82, 14.12], [0.0, 1.27, 14.88], [2.23, 3.96, 14.88], [-1.36, 7.78, 15.63], [3.6, 5.09, 15.63], [1.36, 3.85, 16.6], [0.87, 1.16, 16.6], [0.0, 4.98, 17.36], [-2.23, 7.67, 17.36], [-1.36, 6.11, 18.12], [-0.87, 8.8, 18.12], [1.36, 2.19, 19.09], [0.87, 4.88, 19.09], [0.0, 3.32, 19.84], [-2.23, 6.01, 19.84], [3.1, 4.45, 20.61], [-0.87, 7.12, 20.6], [-3.09, 5.9, 21.58], [0.86, 3.23, 21.6], [0.02, 1.62, 22.33], [2.25, 4.35, 22.36], [-1.4, 8.12, 23.07], [-0.82, 5.38, 23.01], [1.46, 4.29, 24.15], [0.8, 1.6, 24.13], [-4.35, 5.36, 24.93], [-2.17, 8.06, 24.85], [-1.46, 6.36, 25.33], [-0.78, 9.23, 25.56], [-3.08, 5.19, 6.65], [0.84, 7.88, 6.65], [0.18, 6.37, 7.47], [-2.41, 3.68, 7.47], [-1.39, 2.02, 8.12], [-0.84, 4.71, 8.12], [1.37, 8.88, 9.23], [0.87, 6.19, 9.23], [-0.03, 9.99, 9.91], [2.27, 7.3, 9.91], [3.09, 5.72, 10.67], [-0.86, 3.04, 10.67], [1.39, 7.2, 11.65], [-3.62, 4.51, 11.65], [0.0, 8.3, 12.39], [2.23, 5.62, 12.39], [-1.36, 4.06, 13.15], [-0.87, 1.37, 13.15], [1.36, 5.51, 14.12], [0.87, 8.2, 14.12], [0.0, 6.64, 14.88], [-2.23, 3.96, 14.88], [-1.36, 2.4, 15.63], [-0.87, 5.09, 15.63], [-3.11, 3.85, 16.6], [0.87, 6.54, 16.6], [0.0, 10.36, 17.36], [2.23, 7.67, 17.36], [3.11, 6.11, 18.12], [-0.87, 3.43, 18.12], [1.36, 7.56, 19.09], [-3.6, 4.88, 19.09], [0.0, 8.7, 19.84], [2.23, 6.01, 19.84], [-1.38, 4.43, 20.57], [-0.84, 1.74, 20.58], [1.39, 5.92, 21.59], [0.83, 8.6, 21.58], [-0.02, 7.01, 22.34], [-2.24, 4.33, 22.29], [-1.44, 2.69, 22.91], [3.62, 5.46, 23.17], [-3.04, 4.22, 24.07], [0.77, 6.93, 24.11], [-0.07, 5.22, 24.8], [2.32, 7.94, 24.63], [2.73, 6.46, 25.7], [-0.75, 3.57, 25.3], [4.18, 5.16, 45.23], [1.26, 5.23, 45.01], [2.85, 6.64, 44.78], [1.18, 7.88, 45.0], [-1.7, 7.99, 44.88], [-0.4, 6.46, 44.64], [-0.1, 2.67, 44.76], [-1.96, 5.09, 44.8], [-3.46, 4.25, 44.47], [1.36, 3.54, 44.33], [3.04, 6.64, 42.82], [0.66, 9.57, 42.75], [-0.51, 6.07, 42.7], [1.53, 3.74, 42.61], [-1.24, 1.51, 41.11], [-0.94, 6.15, 41.01], [-2.47, 5.39, 40.72], [0.21, 2.39, 40.72], [0.51, 9.32, 40.73], [1.85, 7.81, 40.57], [-1.08, 7.91, 40.67], [1.71, 3.75, 40.58], [3.33, 5.24, 40.31], [0.33, 5.21, 40.13], [0.43, 9.12, 38.64], [1.89, 3.72, 38.46], [3.52, 5.2, 38.19], [1.85, 6.41, 38.07], [-1.08, 6.51, 38.08], [0.25, 5.0, 38.05], [0.57, 1.23, 37.97], [-1.28, 3.56, 38.01], [1.66, 8.18, 37.72], [-2.46, 7.48, 37.58], [3.72, 5.09, 36.21], [1.22, 8.26, 36.04], [0.19, 4.65, 36.05], [-2.31, 7.82, 35.88], [3.87, 5.43, 34.5], [-0.26, 4.74, 34.36], [-1.79, 3.97, 34.07], [-3.63, 6.31, 34.11], [1.16, 7.91, 34.03], [2.5, 6.41, 34.0], [-0.44, 6.5, 34.02], [-2.11, 7.71, 33.89], [-0.48, 9.19, 33.62], [0.98, 3.79, 33.45], [1.08, 7.7, 31.95], [-1.92, 7.68, 31.78], [-0.29, 9.15, 31.47], [2.52, 4.99, 31.41], [-0.44, 5.14, 31.42], [0.89, 3.62, 31.37], [-3.26, 5.16, 31.54], [-0.59, 2.17, 31.22], [2.32, 6.75, 31.07], [-1.88, 6.02, 30.96], [0.17, 9.32, 29.46], [1.74, 6.77, 29.45], [0.87, 3.51, 29.32], [-1.92, 6.18, 29.21], [-0.14, 9.39, 27.74], [0.34, 3.45, 27.67], [-1.22, 2.68, 27.72], [-3.4, 5.06, 26.89], [1.79, 6.53, 27.49], [2.73, 4.76, 27.71], [0.14, 5.15, 27.02], [-1.66, 6.27, 27.23], [0.02, 7.65, 27.3], [1.49, 2.43, 26.74]], "largest_force_eV_per_A": 0.059}, "run_times": ["structure search with the learned potential PET-MAD and D3 (168 atoms): 451 s on 16 vCPUs (AMD EPYC).", "r²SCAN+rVV10 potentials and edges of a bulk crystal in our DFT code, 2 runs (6 to 24 atoms): 4 to 17 s each on 16 vCPUs (AMD EPYC, Intel Xeon).", "HSE06 band edges of a bulk crystal in our DFT code (6 atoms): 4 s on 16 vCPUs (AMD EPYC).", "HSE06 band edges of a bulk crystal in our DFT code (24 atoms): 19 s on 60 vCPUs (AMD EPYC).", "r²SCAN+rVV10 relaxation of a slab in our DFT code, 3 runs (72 to 168 atoms): 44 to 245 s each on 16 vCPUs (Intel Xeon).", "r²SCAN+rVV10 single point of a slab in our DFT code, 3 runs (72 to 168 atoms): 26 to 117 s each on 16 vCPUs (AMD EPYC, Intel Xeon)."]}